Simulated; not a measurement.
{"subject": "Segregation of P to the (11-21)[1-100] symmetric tilt boundary of Ru (hcp)", "series": ["Guests at the (11-21)[1-100] symmetric tilt boundary of Ru (hcp), in which the guest changes", "P at the grain boundaries of Ru (hcp), in which the boundary changes", "P at the (11-21)[1-100] symmetric tilt boundary of hcp metals, in which the host changes"], "method": "Plane-wave PAW r²SCAN, at a cutoff of 450 eV, with no spin–orbit coupling, zero-point energy or entropy. The periodic cell has 160 sites and one guest for every 0.84 nm² of the boundary, 9.4 Å from its images. Its size is fixed, and its second boundary, whose atoms are held, is 12.9 Å away. The learned potential PET-MAD proposed forms at the boundary from 58 starts. r²SCAN relaxed 7 of those forms, mostly the likeliest to be lowest. The perfect crystal, in a cell of 96 sites, was searched likewise. The starts had the guest both on sites and in holes, and an atom that it replaces goes to the perfect crystal. A guest beside a vacancy wasn't tried, and a large one may lie lower there. Relaxations ran to 0.015 eV/Å, looser than the program's default, on 5 k-points with a Gaussian smearing of 0.25 eV. Each energy is a single point on 29 k-points, at a smearing of 0.15 eV, with a search for lower electronic states, extrapolated to no smearing. In those the program solves a few k-points and interpolates to the rest, which isn't its default, and the search's trials take a coarser mesh. The other cells' meshes are about as dense. The other methods are such single points on r²SCAN's lowest structures, scaled to their own volume of Ru: PBEsol (360 eV, lengths × 0.9954) and RPBE (360 eV, lengths × 1.0116). Neighbours are an element's atoms up to 1.25 times as far as its nearest. A segregation energy is a form's energy less that of the guest's lowest form in the perfect crystal, so a negative one means that the boundary binds it. Whether the guest would dissolve or precipitate isn't tested.", "known_errors": "In our tests on 14 cases in metals, twice the area moved the lowest segregation energy by 0.04 eV on average (6% of the mean size, and at most 0.20 eV), and the change in the work of separation by 0.05 eV on average (5% of the mean size, and at most 0.39 eV). Harder searches on other potentials found a form over 0.05 eV lower, in the bulk or at the boundary, in none of 40 random cases, and on the faces in 1 of 40.", "lab_check": "This sort missed its lab check, of segregation energies in metals. Differences between guests' enthalpies in one metal were off by 0.43 eV, or 139% of their measured size. The median of three of our higher-energy boundaries stood for a polycrystal. Ours is the lowest site's energy at 0 K, while a measurement is made hot, and averages over many sites.", "clean_boundary": {"method": "r²SCAN", "crystal": "hcp", "disorientation_deg": 35.21, "energy_J_m2": 0.995, "excess_volume_A": 0.05, "work_of_separation_J_m2": 6.13, "roomiest_hole_radius_A": 1.89, "roomiest_hole_radius_in_the_bulk_A": 1.89, "repeat_in_coincidence_cells": 1, "found_by": "A search of 2,897 trials on interatomic potentials, ranked by the learned PET-MAD, varied the grains' slide, the boundary's number of atoms and its repeat, at the crystal's composition. r²SCAN relaxed the lowest candidates, and this is the lowest of those that ended soundly, or the simplest that ties with it."}, "in_the_perfect_crystal": [{"form": "in place of Ru", "r²SCAN": {"site_without_the_guest": {"neighbours": "12 Ru at a mean 2.67 Å", "Voronoi_volume_A3": 13.5}, "guest_to_neighbours_A": {"Ru": [2.63, 2.63, 2.63, 2.63, 2.64, 2.64, 2.71, 2.71, 2.72, 2.72, 2.73, 2.73]}, "guest_Voronoi_volume_A3": 13.5, "largest_move_of_the_host_A": 0.02, "guest_Bader_charge_e": -0.37}}], "at_the_boundary": [{"form": "in place of Ru, 0.7 Å from the plane", "such_places_per_nm2": 9.55, "r²SCAN": {"site_without_the_guest": {"neighbours": "12 Ru at a mean 2.71 Å", "Voronoi_volume_A3": 13.7}, "guest_to_neighbours_A": {"Ru": [2.41, 2.43, 2.47, 2.5, 2.52, 2.59, 2.6, 2.81, 2.84, 2.86]}, "guest_Voronoi_volume_A3": 13.1, "largest_move_of_the_host_A": 0.24, "guest_Bader_charge_e": -0.28, "segregation_energy_eV": -1.17}}, {"form": "in place of Ru, 1.3 Å from the plane (the roomiest site)", "such_places_per_nm2": 9.55, "r²SCAN": {"site_without_the_guest": {"neighbours": "12 Ru at a mean 2.70 Å", "Voronoi_volume_A3": 13.7}, "guest_to_neighbours_A": {"Ru": [2.39, 2.43, 2.46, 2.51, 2.52, 2.65, 2.65, 2.68, 2.82, 2.85]}, "guest_Voronoi_volume_A3": 13.1, "largest_move_of_the_host_A": 0.34, "guest_Bader_charge_e": -0.27, "segregation_energy_eV": -1.16}}, {"form": "in place of Ru, on the plane", "such_places_per_nm2": 4.77, "r²SCAN": {"site_without_the_guest": {"neighbours": "12 Ru at a mean 2.70 Å", "Voronoi_volume_A3": 13.7}, "guest_to_neighbours_A": {"Ru": [2.4, 2.44, 2.49, 2.5, 2.56, 2.58, 2.62, 2.68, 2.82, 2.98]}, "guest_Voronoi_volume_A3": 13.1, "largest_move_of_the_host_A": 0.24, "guest_Bader_charge_e": -0.31, "segregation_energy_eV": -1.04}}, {"form": "in place of Ru, 1.9 Å from the plane", "such_places_per_nm2": 9.55, "r²SCAN": {"site_without_the_guest": {"neighbours": "12 Ru at a mean 2.68 Å", "Voronoi_volume_A3": 13.6}, "guest_to_neighbours_A": {"Ru": [2.35, 2.46, 2.47, 2.5, 2.54, 2.61, 2.69, 2.69, 2.72, 2.83]}, "guest_Voronoi_volume_A3": 13.0, "largest_move_of_the_host_A": 0.52, "guest_Bader_charge_e": -0.27, "segregation_energy_eV": -0.86}}, {"form": "in place of Ru, 2.6 Å from the plane (the tightest site)", "such_places_per_nm2": 9.55, "r²SCAN": {"site_without_the_guest": {"neighbours": "12 Ru at a mean 2.67 Å", "Voronoi_volume_A3": 13.4}, "guest_to_neighbours_A": {"Ru": [2.55, 2.56, 2.59, 2.62, 2.62, 2.65, 2.66, 2.68, 2.71, 2.75, 2.82, 2.84]}, "guest_Voronoi_volume_A3": 13.4, "largest_move_of_the_host_A": 0.1, "guest_Bader_charge_e": -0.37, "segregation_energy_eV": -0.16}}, {"form": "in place of Ru, 3.2 Å from the plane", "such_places_per_nm2": 9.55, "r²SCAN": {"site_without_the_guest": {"neighbours": "12 Ru at a mean 2.67 Å", "Voronoi_volume_A3": 13.4}, "guest_to_neighbours_A": {"Ru": [2.53, 2.54, 2.61, 2.62, 2.64, 2.65, 2.65, 2.7, 2.7, 2.76, 2.8, 2.83]}, "guest_Voronoi_volume_A3": 13.3, "largest_move_of_the_host_A": 0.15, "guest_Bader_charge_e": -0.37, "segregation_energy_eV": -0.11}}], "lowest_form": {"segregation_energy_eV": {"r²SCAN": -1.17, "PBEsol": -1.14, "RPBE": -1.1}, "agreement": "The methods agree on the sign. In r²SCAN, PBEsol and RPBE the boundary binds the guest. They span 0.07 eV, or 6% of the largest."}, "cohesion": {"method": "The cell is parted at the weakest cut that was found for the clean boundary (others may be as weak) by 13 Å of vacuum, with a dipole correction, and relaxed. The change in the work of separation is the guest's energy on the faces less that in its lowest form at the boundary (Rice and Wang's measure), so a positive one strengthens it and a negative one embrittles it. This is ideal brittle parting, with no plasticity, and it matters only as far as the guest gathers there. r²SCAN relaxed 3 of the potential's forms on the faces.", "lab_check": "This sort passed its lab check, of the sign of a guest's effect on cohesion in metals. Most of those measurements are loose, and the size of the change is unchecked.", "doubts": ["Some of these results are doubtful; see the notes after them."], "with_the_guest_in_its_lowest_form_on_or_just_under_either_face": {"form": "in place of Ru, 0.2 Å beneath the outermost plane of a face", "r²SCAN": {"site_without_the_guest": {"neighbours": "6 Ru at a mean 2.59 Å"}, "guest_to_neighbours_A": {"Ru": [2.35, 2.43, 2.43, 2.49, 2.54, 2.68]}, "largest_move_of_the_host_A": 0.06, "guest_Bader_charge_e": -0.37, "change_in_work_function_eV": 0.09, "segregation_energy_eV": -3.39}, "change_in_work_of_separation_eV_per_guest": {"r²SCAN": -2.23, "PBEsol": -2.19, "RPBE": -2.06}, "at_this_coverage": {"r²SCAN": {"J_m2": -0.43, "percent_of_the_clean_work": -7.0}}, "agreement": "The methods agree on the sign. In r²SCAN, PBEsol and RPBE it lowers the work of separation of the boundary. They span 0.17 eV, or 8% of the largest."}, "with_the_guest_left_where_that_cut_finds_it": "the same form", "notes_on_the_results": {"doubts": ["In r²SCAN, on the faces, the cell without the guest is magnetic, which may be an artefact."]}}, "structure": {"about": "The lowest form at the boundary, relaxed in r²SCAN, in Å, from the guest outwards. The boundary is normal to z.", "cell": [[9.367, 0.0, 0.0], [-4.684, 8.943, 0.0], [0.0, 0.0, 25.881]], "atoms": "P 0.00 0.00 0.00; Ru -1.94 0.07 1.43; Ru 1.34 2.00 -0.38; Ru 1.21 -1.96 0.87; Ru -0.15 -0.76 -2.38; Ru 2.24 -0.37 -1.09; Ru -0.99 -2.35 -0.42; Ru -0.97 1.70 -1.72; Ru -2.54 -0.37 -1.14; Ru -1.08 2.48 0.86; Ru 0.30 -0.31 2.83; Ru 2.62 0.13 1.63; Ru 1.14 2.16 2.23; Ru -1.19 -2.34 2.21; Ru 1.39 -2.78 -1.74; Ru 1.42 1.27 -3.02; Ru -3.29 2.10 -0.46; Ru -1.21 1.72 3.46; Ru -3.41 -2.05 0.85; Ru -0.10 4.08 -1.05; Ru 2.19 -1.17 -3.67; Ru 3.73 1.71 -1.73; Ru 3.75 -2.38 -0.46; Ru -0.93 -3.20 -3.01; Ru -0.92 0.87 -4.32; Ru 1.13 -2.74 3.47; Ru -2.49 -1.17 -3.67; Ru 4.60 0.09 0.14; Ru -2.03 -0.71 4.08; Ru -3.28 1.29 -3.04; Ru -3.53 2.10 2.18; Ru 0.26 -4.38 1.60; Ru 3.45 -2.33 2.20; Ru 2.19 3.71 -2.36; Ru 2.26 -4.37 0.14; Ru -0.14 3.30 -3.66; Ru 2.68 -0.71 4.11; Ru 1.10 1.31 4.76; Ru -2.48 3.73 -2.38; Ru 4.55 -0.75 -2.36; Ru -0.14 -1.58 -4.95; Ru -4.38 -0.32 2.79; Ru 3.47 1.74 3.48; Ru -2.07 4.14 2.80; Ru 0.32 -1.13 5.38; Ru 0.31 3.76 4.12; Ru 3.75 -3.20 -3.01; Ru 3.76 0.86 -4.32; Ru 1.42 0.46 -5.60; Ru 1.42 -3.61 -4.32; Ru -1.25 -3.16 4.76; Ru -3.58 1.30 4.75; Ru 2.20 2.90 -4.96; Ru -1.25 0.89 6.04; Ru -2.48 2.90 -4.97; Ru -5.76 2.44 0.87; Ru -4.78 4.12 -1.06; Ru -3.27 0.46 -5.60; Ru -2.03 3.33 5.40; Ru 3.43 -3.16 4.75; Ru -0.13 2.50 -6.24; Ru 4.93 -4.35 1.61; Ru 2.66 3.34 5.41; Ru 6.06 -2.80 -1.75; Ru 2.21 -1.98 -6.24; Ru -4.83 3.30 -3.66; Ru 4.55 -1.58 -4.97; Ru -0.92 0.05 -6.88; Ru -0.92 -4.01 -5.60; Ru -2.48 -1.98 -6.24; Ru 3.44 0.89 6.06; Ru -4.36 3.75 4.11; Ru 1.09 -3.58 6.05; Ru -2.03 -1.54 6.69; Ru 5.80 -2.73 3.48; Ru 0.31 2.92 6.70; Ru 2.65 -1.55 6.70; Ru 1.09 0.48 7.34; Ru 5.01 -1.13 5.41; Ru 3.77 0.06 -6.88; Ru 3.76 -4.01 -5.60; Ru -0.13 -2.38 -7.53; Ru 2.21 2.09 -7.53; Ru -3.59 0.48 7.34; Ru -2.47 2.09 -7.53; Ru 0.30 -1.96 7.97; Ru 6.93 -4.41 0.13; Ru -4.82 2.50 -6.24; Ru 1.43 -4.42 -6.88; Ru 6.10 -3.62 -4.31; Ru 1.44 -0.35 -8.19; Ru -6.75 4.17 2.82; Ru -1.25 -3.99 7.34; Ru -4.38 2.92 6.70; Ru -2.04 2.52 7.97; Ru -1.25 0.07 8.62; Ru 2.64 2.52 7.97; Ru -3.25 -0.35 -8.19; Ru -0.12 1.67 -8.82; Ru 3.43 -3.99 7.34; Ru 5.78 -3.58 6.06; Ru 4.55 -2.39 -7.53; Ru -0.91 4.12 -8.19; Ru 3.43 0.07 8.62; Ru 0.30 2.10 9.27; Ru 2.22 -2.80 -8.82; Ru -0.93 -0.78 -9.46; Ru -2.46 -2.80 -8.82; Ru 4.99 -1.96 7.97; Ru 1.09 -4.40 8.62; Ru -2.04 -2.37 9.26; Ru 2.64 -2.37 9.26; Ru 1.08 -0.34 9.92; Ru -4.81 1.67 -8.82; Ru 6.11 -4.42 -6.88; Ru 3.75 -0.78 -9.46; Ru 1.41 3.70 -9.46; Ru 2.27 1.28 -10.13; Ru -4.38 2.10 9.27; Ru -2.42 1.28 -10.13; Ru -3.61 -0.34 9.92; Ru -0.08 -3.19 -10.13; Ru -3.28 3.70 -9.46; Ru -5.59 4.12 -8.19; Ru -1.27 4.13 9.92; Ru -2.05 1.68 10.56; Ru 1.42 -1.18 -10.74; Ru 0.29 -2.79 10.56; Ru 2.63 1.68 10.56; Ru 5.77 -4.40 8.62; Ru -0.93 3.29 -10.74; Ru -3.27 -1.18 -10.74; Ru -1.24 -0.77 11.20; Ru -0.05 0.85 -11.35; Ru 4.61 -3.19 -10.13; Ru 3.45 -0.77 11.20; Ru 1.10 3.70 11.20; Ru 0.25 1.28 11.86; Ru 4.98 -2.79 10.56; Ru 2.29 -3.62 -11.35; Ru -2.39 -3.62 -11.35; Ru -1.09 -1.48 -12.07; Ru -5.95 4.13 9.92; Ru -3.58 3.70 11.20; Ru -4.74 0.85 -11.35; Ru -2.09 -3.19 11.86; Ru 1.26 2.99 -12.07; Ru -5.61 3.29 -10.74; Ru 2.59 -3.19 11.86; Ru 1.10 -1.18 12.47; Ru 3.60 -1.48 -12.07; Ru -4.44 1.28 11.86; Ru -3.43 2.99 -12.07; Ru -1.24 3.29 12.47; Ru -2.12 0.85 -12.80; Ru -3.58 -1.18 12.47; Ru 2.57 0.85 -12.80; Ru 0.22 -3.62 -12.80; Ru 4.91 -3.62 -12.80; Ru -5.93 3.29 12.47"}, "run_times": ["relaxations with the learned potential PET-MAD, which propose the guest's sites, 3 runs (96 to 160 atoms): 162 to 441 s each on 16 vCPUs (AMD EPYC).", "r²SCAN relaxation, 3 runs (96 to 97 atoms): 79 to 224 s each on 8 vCPUs (AMD EPYC).", "r²SCAN single point, with a search for lower electronic states, in the DFT code, 2 runs (96 atoms): 659 to 805 s each on 8 vCPUs (AMD EPYC).", "PBEsol stresses of the perfect crystal, for its lattice, in the DFT code (2 atoms): 13 s on 16 vCPUs (AMD EPYC).", "PBEsol single point, with a search for lower electronic states, in the DFT code, 2 runs (96 atoms): 295 to 418 s each on 8 vCPUs (AMD EPYC).", "RPBE stresses of the perfect crystal, for its lattice, in the DFT code (2 atoms): 13 s on 16 vCPUs (AMD EPYC).", "RPBE single point, with a search for lower electronic states, in the DFT code, 2 runs (96 atoms): 255 to 379 s each on 8 vCPUs (AMD EPYC).", "r²SCAN relaxation, 10 runs (160 to 161 atoms): 11 to 106 s each on one H200.", "r²SCAN relaxation, 9 runs (160 to 161 atoms): 239 to 487 s each on 16 vCPUs (AMD EPYC).", "r²SCAN single point, with a search for lower electronic states, in the DFT code, 12 runs (160 to 161 atoms): 57 to 249 s each on one H200.", "PBEsol single point, with a search for lower electronic states, in the DFT code, 4 runs (160 atoms): 25 to 104 s each on one H200.", "RPBE single point, with a search for lower electronic states, in the DFT code, 3 runs (160 atoms): 28 to 60 s each on one H200.", "RPBE single point, with a search for lower electronic states, in the DFT code (160 atoms): 30 s on one H100.", "r²SCAN single point, with a search for lower electronic states, in the DFT code (160 atoms): 241 s on one H100."]}